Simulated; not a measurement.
{"film": "amorphous In–Ga–Zn oxide (In:Ga:Zn = 10:1:1)", "defect": "a doubly ionised oxygen vacancy", "series": "Oxygen vacancies in whole cells of amorphous In–Ga–Zn oxides, from film to film", "method": "Plane-wave PAW DFT in our DFT code, at the one k-point (¼, ¼, ¼) and at the film's own fixed lattice. r²SCAN found the structures, with the middle of a smooth cutoff at 330 eV in the searches and then at 540 eV. HSE06, DD-PBE0 and HISS are single points at those structures, at 510 eV. DD-PBE0 has 1/ε∞ = 0.25 of exact exchange, by the film's calculated ε∞, and HISS is a double range-separated hybrid. An even number of electrons was relaxed without spin, and then tested for a lower magnetic state in r²SCAN, but not in the hybrids. \"HSE06, relaxed\" has each structure converged again in HSE06. The search alone was at the k-point (½, ½, ½). A site is named by the metals about its O in the perfect film. A vacancy's site is the O's place that is left over when all O are matched to those by the least movement. The vacancy was relaxed at every O, and again with each near O halfway into it. Further starts came from a learned potential, which relaxed nine hard shakes at every O, and annealed the 16 lowest sites for 16 ps at up to 900 K. The neutral vacancy was relaxed at every O and about the lowest ionised forms, with metals drawn together, but had no anneal of its own, which may raise the level. A neutral form counts only if it keeps its electrons, though one that gives them to the conduction band may lie lower. A minimum or a hop wasn't kept if its atoms that move over 0.5 Å (16 or more, for a neutral form) form a chain across the cell, and so join their own images. A glass can relax for good when it's disturbed. So at low or limiting minima the defect was undone and the film relaxed, and any gain of over 0.05 eV was added back there, and at each minimum that is nearer to that film than to the first. That test can miss a gain, so a low site may still owe some of its depth to one. It can also find a gain that a form hadn't taken, which puts that form too high. A vacancy's O was put back in its own place and in other holes, 24 of them for the lowest sites. Hops between those minima were then tried in rounds, the likeliest to carry the flow first, by nudged elastic bands, and each saddle was converged and relaxed down both sides. It gets the lesser of their gains, and lies no lower than either. A converged elastic band also joins its own ends, at its top, and a low one that failed to was run longer, with twice the images. A band can step over a narrow saddle or a gain, or pass through a minimum or a hop that spans the cell, and so may join its ends too low. A minimum's chain across the cell was counted from the first film. But once the search had ended, up to two refused minima of charge +2 were tested further, if they lay over 0.05 eV under the lowest and had no chain as counted from a film that had relaxed for good. Each was kept if it stayed that low after more tests for a gain, and also after allowing for its change against plain vacancies in a cell four times as large. A gain that those tests found was also added back at any kept minimum that is nearer to its film than to every earlier one. The long-range barrier is the top of the lowest way that was found from a site to its own periodic image, over the cell's lowest site, without the zero-point energy. The diffusivity D is that of one defect in equilibrium on the whole periodic network, as the mean of three axes. The search aims at the lowest way in any direction, so D is often that of one channel, which repeats from cell to cell. Rates are from harmonic transition-state theory with quantum modes and no thermal expansion, times Skodje and Truhlar's tunnelling factor for a parabolic barrier. A prefactor is one saddle's rate divided by exp(−barrier/kT), so it includes the zero-point energy, which the barrier leaves out. Every method's rate has r²SCAN's prefactor, in which any other mode within 15 cm⁻¹ of zero counts as 15. The modes are the whole cell's, at the search's settings. A site's share of the time includes its vibrations' free energy, and a rate from the lowest site counts only for that site's share. Only the sites and saddles that matter most were converged at 540 eV, and have their own hybrids and modes. The rest keep the search's energies, moved as those moved on average, though a hybrid can reorder them by a few tenths of an eV. A linear fit of ours, of the hybrids' energies to interatomic distances, then picked any further minima of charge +2 that a hybrid might put under the lowest, and up to three of those were converged too. One was passed over if it lay in another relaxed film, or if its own or a neighbour's undoing showed a gain in r²SCAN, or by that fit one of over half its depth in a hybrid. No value is the fit's. It also picked saddles to converge, where their assumed heights made a hybrid's way across seem too low or too high. A step's free energy is never taken as lower than that of either end. Where unconverged minima more than halved D in that way, the weightiest were converged too. A missed hop would make D too low, and a missed deeper site too high. A real film also has rarer and deeper sites than one cell, and other defects that trap, so fewer defects should move more slowly there. A formation energy has the Fermi level at the same method's conduction edge, with the atoms at rest, counts O from ½O₂ and H from ½H₂, and has Kumagai and Oba's correction for a charge's images, as the mean over the cell's converged structures at that charge. The level is the Fermi level at which the lowest forms that were found at the two charges tie, wherever they lie in the cell. It's counted from that edge, so one in the gap is negative. D is the vacancy's, as the net flow of O that it carries, and not a tracer's. D at the edge is for the Fermi level at the conduction edge, if the ionised vacancy freely becomes the cell's lowest neutral one, which is assumed not to move. That one's hops would raise it, and a lower neutral form would lower it. It leaves out the charge +1, and the change in vibrations between those two. In, Ga and Zn count as bonded to O within 2.65, 2.35 and 2.5 Å, and to H within 2.45, 2.2 and 2.25. A bond to O is broken or made if it passes that by 0.15 Å on both sides.", "film's_making": "The film is modelled by 7 cubic, periodic and stoichiometric cells of 177 atoms, with no surface and no hydrogen of their own. A learned potential cooled each from a melt, at 30 K/ps from 1,900 to 700 K, at no pressure. Most compositions were cooled more slowly, but those like this one then tend to crystallise. 1 more of this film's cells was dropped for beginning to crystallise. r²SCAN relaxed the cells to zero pressure, though a cube keeps a shear stress of about 1 GPa, and aged them: it put a vacancy (neutral, and +2) or a proton at each O, or a hydride beside each metal atom, relaxed, undid that and relaxed again, and kept any form that was over 0.04 eV lower with no O–O or metal–metal bond. A wider search can still find lower ones. A sputtered or ALD film isn't made so, and its structure may differ.", "known_errors": "An ionised vacancy's change fills much of so small a cell, so one cell's figures are rough. In six cells of different compositions, r²SCAN's search went on with more starts at every O, about 65% more hops and a longer anneal at 1,000 K. That found a lower way across in three, by 0.10 to 0.32 eV, and moved the barrier by 0.13 eV (root mean square; 9%) and D at 300 °C by 0.9 of a decade. In 12 cells the lowest site and the two weightiest saddles were converged again in a cell eight times as large, in r²SCAN at the lower cutoff and with no new search. The heights of 19 saddles moved by 0.27 eV (root mean square; 19% of the mean barrier), and by up to 0.8, while 5 didn't converge. None of those cells was of lowered density. A minimum that is nearer to several relaxed films than to the first takes the greatest of their gains, which may be too much. At the search's own sites every method takes r²SCAN's gain, which the lowest has in about a third of the cells. Some of a site's depth in a hybrid may be a gain of the film's that r²SCAN lacks. The remaining tests were of single hops in such films. At the full cutoff and with opposite finite differences, 12 hops' r²SCAN prefactors moved by 0.08 of a decade (root mean square; 20%), but the harmonic approximation itself wasn't tested. At the same structures, 31 r²SCAN barriers differed in VASP by 0.05 eV (root mean square; 6%). Against the RPA at the same structures, 36 barriers of defects with H were on average 12% lower in r²SCAN, and 7 to 8% in HSE06 and DD-PBE0, while HISS's scattered by 12%. For 24 of bare vacancies, the root mean square difference was 5% in HSE06 and DD-PBE0, 10% in r²SCAN and 14% in HISS.", "lab_check": "We found no measured barrier or rate that is known to be this defect's, so these values are unchecked. Models of films' anneals and transistors' drift that were built on like calculations have missed their tests against measurements.", "cell": {"name": "cell 6", "atoms": "In60 Ga6 Zn6 O105", "side_Å": 13.31, "film's_density_g/cm³": 6.57, "defects_per_cm³": "4e+20"}, "search": "754 relaxations and 630 tried hops gave 560 minima and 327 saddles that were kept. Of those, 6 sites and 7 tops were converged at 540 eV and kept, which in r²SCAN at 300 °C have 94% of the defect's time and 48% of the resistance. The main ones are given.", "lowest_sites": [{"site": "O 110 (In4)", "film's_change": {"furthest_move": "O by 1.37 Å", "move_over_0.5_Å": "19 O and 7 In", "bonds_broken": "13 In–O and 2 Zn–O", "bonds_made": "14 In–O and 1 Zn–O"}, "over_the_lowest_eV": {"r²SCAN": 0.0, "HSE06": 0.0, "DD-PBE0": 0.0, "HISS": 0.0}, "share_of_the_defect's_time_in_r²SCAN": {"100 °C": "92%", "400 °C": "58%"}, "notes": ["Converging it again in HSE06 moved an atom by 0.8 Å, to another structure, so that has no value.", "Here or in a minimum beside it the film itself has relaxed for good, for which 0.25 eV, from the search, was added to every method's energy."]}, {"site": "O 110 (In4)", "film's_change": {"furthest_move": "O by 1.36 Å", "move_over_0.5_Å": "14 O and 6 In", "bonds_broken": "9 In–O and 2 Zn–O", "bonds_made": "11 In–O, 1 Ga–O and 1 Zn–O"}, "over_the_lowest_eV": {"r²SCAN": 0.14, "HSE06": 0.2, "DD-PBE0": 0.2, "HISS": 0.34}, "share_of_the_defect's_time_in_r²SCAN": {"100 °C": "1%", "400 °C": "5%"}, "notes": ["Here or in a minimum beside it the film itself has relaxed for good, for which 0.25 eV, from the search, was added to every method's energy."]}], "lowest_way_across_in_r²SCAN": {"steps": 16, "sites": "O 137 (In2Ga), O 111 (In4), O 90 (In3), O 76 (In3), O 172 (In3), O 149 (In4), O 126 (In3Ga), O 137 (In2Ga)"}, "limiting_steps": [{"step": "O moves into the vacancy", "top": "a saddle", "sites": ["In3Zn", "In2Zn2"], "O_moves_Å": 1.63, "film's_change": {"furthest_move": "O by 1.63 Å", "move_over_0.5_Å": "1 O", "bonds_broken": "5 In–O and 1 Zn–O", "bonds_made": "5 In–O"}, "moving_O's_metals": "In at 2.03 Å (5 O), Zn at 2.05 Å (5 O), In at 2.41 Å (6 O), Zn at 2.46 Å (5 O)", "atoms_within_3.5_Å_of_the_moving_O_xyz": "O 0.00 0.00 0.00; In 0.48 1.45 -1.35; Zn -1.70 -0.85 0.76; In 0.70 -0.37 2.28; Zn -0.06 -2.41 -0.47; O -0.21 -2.19 1.52; O -1.27 0.51 2.36; O -1.80 1.49 -1.91; In -0.71 2.55 1.60; O 2.50 1.76 -0.83; O 2.64 -0.71 1.70; O 0.66 0.32 -3.23; O -2.09 -2.52 -0.55; O 1.25 2.09 2.30; O 1.38 -2.70 -1.74", "imaginary_wavenumber_cm⁻¹": 60, "over_the_lowest_site_eV": {"r²SCAN": 1.15, "HSE06": 1.16, "DD-PBE0": 1.16, "HISS": 1.34}, "prefactor_from_r²SCAN's_lowest_site_THz": {"100 °C": 160.0, "200 °C": 140.0, "300 °C": 130.0, "400 °C": 120.0}, "share_of_the_network's_resistance_in_r²SCAN": {"100 °C": "20%", "400 °C": "13%"}, "notes": ["Here or in a minimum beside it the film itself has relaxed for good, for which 0.21 eV, from the search, was added to every method's energy."]}, {"step": "O moves into the vacancy", "top": "a saddle", "sites": ["In4", "In2Ga"], "O_moves_Å": 1.86, "film's_change": {"furthest_move": "O by 1.86 Å", "move_over_0.5_Å": "7 O", "bonds_broken": "5 In–O", "bonds_made": "4 In–O and 1 Ga–O"}, "moving_O's_metals": "In at 2.08 Å (5 O), In at 2.26 Å (6 O), In at 2.29 Å (6 O)", "atoms_within_3.5_Å_of_the_moving_O_xyz": "O 0.00 0.00 0.00; In 1.71 -0.80 -0.88; In -1.38 0.03 -1.79; In -1.50 1.13 1.31; In 1.80 1.20 1.62; O -1.57 -0.78 2.14; O 0.53 -0.48 -2.71; O -2.86 0.34 -0.22; O -0.89 2.04 -1.90; In 1.11 2.27 -1.57; O 2.70 -0.67 1.17; O 2.69 1.07 -0.94; In -1.59 -2.46 0.94; O 0.07 1.81 2.59; O 1.54 3.10 0.51", "imaginary_wavenumber_cm⁻¹": 113, "prefactor_from_r²SCAN's_lowest_site_THz": {"100 °C": 4.3, "200 °C": 4.5, "300 °C": 4.7, "400 °C": 4.8}, "share_of_the_network's_resistance_in_r²SCAN": {"100 °C": "16%", "400 °C": "9%"}}, {"step": "O moves into the vacancy", "top": "a saddle", "sites": ["In4", "In2Zn2"], "O_moves_Å": 1.78, "film's_change": {"furthest_move": "O by 1.78 Å", "move_over_0.5_Å": "5 O, 3 In and 1 Zn", "bonds_broken": "4 In–O and 1 Zn–O", "bonds_made": "2 In–O and 1 Zn–O"}, "moving_O's_metals": "In at 1.99 Å (6 O), In at 2.01 Å (5 O)", "atoms_within_3.5_Å_of_the_moving_O_xyz": "O 0.00 0.00 0.00; In 0.29 1.23 -1.54; In 0.28 -0.29 1.97; O -0.42 -0.56 -2.79; O -1.39 -2.52 -0.15; O 1.93 -1.58 1.66; Zn 2.30 -2.01 -0.20; O 0.73 2.98 -0.11; O -1.76 -0.90 2.35; O -0.41 1.62 2.76; In -2.92 -1.31 0.52; In -0.50 -2.57 -2.03; O -2.00 1.91 -1.95; O 2.63 1.62 -1.45", "imaginary_wavenumber_cm⁻¹": 112, "over_the_lowest_site_eV": {"HSE06": 1.09, "DD-PBE0": 1.09, "HISS": 1.28}, "prefactor_from_r²SCAN's_lowest_site_THz": {"100 °C": 28.0, "200 °C": 26.0, "300 °C": 25.0, "400 °C": 24.0}, "share_of_the_network's_resistance_in_r²SCAN": {"100 °C": "5%", "400 °C": "14%"}, "notes": ["Here or in a minimum beside it the film itself has relaxed for good, for which 0.21 eV, from the search, was added to every method's energy."]}, {"step": "the film rearranges about the defect", "top": "a saddle", "sites": ["In2Ga"], "O_moves_Å": 1.01, "film's_change": {"furthest_move": "O by 1.08 Å", "move_over_0.5_Å": "6 O and 1 In", "bonds_broken": "4 In–O and 1 Zn–O", "bonds_made": "4 In–O and 1 Zn–O"}, "moving_O's_metals": "In at 2.10 Å (5 O), In at 2.19 Å (6 O), In at 2.49 Å (6 O), In at 2.63 Å (6 O)", "atoms_within_3.5_Å_of_the_moving_O_xyz": "O 0.00 0.00 0.00; In 1.78 -0.16 -1.10; In -1.35 -0.27 -1.70; In -0.41 -2.35 0.72; In 0.04 2.57 -0.59; O -0.86 -2.33 -1.34; O 2.75 -0.64 0.78; O -1.06 1.81 -2.11; O 0.51 -0.55 -2.90; In 1.76 -0.03 2.48; O 2.00 1.89 -1.34; O -2.10 -1.56 1.70; O 0.31 -1.53 2.77; O -3.12 0.48 -0.64", "imaginary_wavenumber_cm⁻¹": 99, "over_the_lowest_site_eV": {"r²SCAN": 1.22}, "prefactor_from_r²SCAN's_lowest_site_THz": {"100 °C": 20.0, "200 °C": 23.0, "300 °C": 25.0, "400 °C": 26.0}, "share_of_the_network's_resistance_in_r²SCAN": {"100 °C": "0%", "400 °C": "3%"}, "sets_the_barrier_in": ["HSE06", "DD-PBE0", "HISS"]}, {"step": "O moves into the vacancy", "top": "a saddle", "sites": ["In3Ga", "In2Ga"], "O_moves_Å": 1.58, "film's_change": {"furthest_move": "O by 1.58 Å", "move_over_0.5_Å": "4 O", "bonds_broken": "3 In–O", "bonds_made": "1 In–O and 1 Zn–O"}, "moving_O's_metals": "In at 2.07 Å (5 O), In at 2.27 Å (6 O), In at 2.30 Å (6 O)", "atoms_within_3.5_Å_of_the_moving_O_xyz": "O 0.00 0.00 0.00; In 1.69 -0.89 -0.81; In -1.49 1.13 1.29; In -1.39 -0.06 -1.83; In 1.82 1.12 1.70; O -1.55 -0.76 2.16; O 0.54 -0.69 -2.68; O -2.82 0.33 -0.24; In 1.16 2.20 -1.48; O -0.79 1.88 -2.08; In -1.51 -2.40 0.92; O 2.72 0.94 -0.97; O 2.70 -0.75 1.21; O 0.06 1.77 2.62; O 1.60 2.98 0.57", "imaginary_wavenumber_cm⁻¹": 128, "prefactor_from_r²SCAN's_lowest_site_THz": {"100 °C": 0.32, "200 °C": 0.36, "300 °C": 0.38, "400 °C": 0.4}, "share_of_the_network's_resistance_in_r²SCAN": {"100 °C": "3%", "400 °C": "1%"}, "sets_the_barrier_in": ["r²SCAN"]}], "long-range_barrier_eV": {"r²SCAN": 1.03, "HSE06": 1.03, "DD-PBE0": 1.04, "HISS": 0.96}, "its_range_across_methods": {"eV": 0.07, "percent_of_their_mean": 7}, "that_barrier_plus_the_lowest_site's_formation_energy_eV": {"r²SCAN": 2.02, "HSE06": 2.04, "DD-PBE0": 2.66, "HISS": 2.83}, "plainly_relaxed_vacancies_over_the_lowest_site_in_r²SCAN_eV": {"least": 0.33, "median": 1.38}, "level_(+2/0)_between_the_lowest_forms,_from_the_conduction_edge_eV": {"r²SCAN": 0.67, "HSE06": 0.52, "DD-PBE0": 0.23, "HISS": 0.22}, "diffusivity": {"100 °C": {"log10_of_D_in_cm²/s": {"r²SCAN": -15.1, "HSE06": -14.8, "DD-PBE0": -14.8, "HISS": -14.3}, "range_in_decades": 0.7, "log10_of_D_at_the_edge": "the same"}, "200 °C": {"log10_of_D_in_cm²/s": {"r²SCAN": -12.0, "HSE06": -11.8, "DD-PBE0": -11.8, "HISS": -11.6}, "range_in_decades": 0.4, "log10_of_D_at_the_edge": "the same"}, "300 °C": {"log10_of_D_in_cm²/s": {"r²SCAN": -10.1, "HSE06": -9.8, "DD-PBE0": -9.8, "HISS": -9.8}, "range_in_decades": 0.3, "log10_of_D_at_the_edge": "the same"}, "400 °C": {"log10_of_D_in_cm²/s": {"r²SCAN": -8.8, "HSE06": -8.5, "DD-PBE0": -8.5, "HISS": -8.6}, "range_in_decades": 0.3, "log10_of_D_at_the_edge": "the same"}}, "Arrhenius_fit_of_D": {"activation_energy_eV": {"r²SCAN": 1.05, "HSE06": 1.05, "DD-PBE0": 1.05, "HISS": 0.96}, "log10_of_D0_in_cm²/s": {"r²SCAN": -0.9, "HSE06": -0.6, "DD-PBE0": -0.6, "HISS": -1.4}}, "notes": ["The defect was undone at 50 minima of charge +2, and gains of up to 0.37 eV were added back at 113 of all 560. Without that, r²SCAN's barrier in the search would be 1.19 eV and not 1.01.", "In r²SCAN the level rests on a shallow neutral vacancy, whose electrons the band would probably take in a larger cell."], "run_times": ["rough r²SCAN relaxations of a search, in our DFT code, 250 runs (177 atoms): 61 to 2,323 s each on 4 vCPUs (AMD EPYC, Intel Xeon).", "rough r²SCAN searches for saddles, from guesses or nudged elastic bands, with their descents, in our DFT code, 422 runs (176 atoms): 76 to 5,914 s each on 4 vCPUs (AMD EPYC, Intel Xeon).", "rough r²SCAN nudged elastic bands with twice the images, and their saddles and descents, in our DFT code, 2 runs (176 atoms): 1,056 to 1,163 s each on 8 vCPUs (AMD EPYC, Intel Xeon).", "r²SCAN relaxation and single point, in our DFT code, 6 runs (176 atoms): 205 to 753 s each on 8 vCPUs (AMD EPYC, Intel Xeon).", "single points in HSE06, DD-PBE0, HISS, with the search for lower states, in our DFT code, 13 runs (176 atoms): 41 to 55 s each on one H100.", "HSE06 relaxation and single point, in our DFT code, 6 runs (176 atoms): 25 to 34 s each on one H100.", "the whole cell's rough r²SCAN force constants, by finite differences, in our DFT code, 13 runs (176 atoms): 155 to 223 s each on one H100.", "r²SCAN saddle search and single point, in our DFT code, 7 runs (176 atoms): 228 to 869 s each on 8 vCPUs (AMD EPYC, Intel Xeon).", "HSE06 saddle search and single point, in our DFT code, 7 runs (176 atoms): 32 to 64 s each on one H100.", "the molecule O₂ in each method, in our DFT code (2 atoms): 82 s on one H200."]}